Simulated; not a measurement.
{"series": "Single impacts of Xe at 6.8 eV on bare Pt(111), aimed at point 7 of an evenly scattered sequence", "what_changes": "the angle from the normal", "about": "These values are gathered from the members' own records, and the series may have further members that aren't given here. A pair of members is compared in the methods that have both. The methods disagree on it if two put it in opposite orders, each by more than any stated margin, and it's otherwise too close to tell if one is within that margin. Signs are counted likewise. A percentage is null where the mean size is within the margin. Agreement between methods doesn't show that they're right.", "quantities": [{"quantity": "the share of its energy that the projectile takes away, in %", "methods_and_checks": ["Each value is from one trajectory of a neutral atom into a slab at rest, by Born–Oppenheimer dynamics in VASP in the functional that is named. In r²SCAN this method passed our check against measured scattering and trapping of noble gases on Pt and W, which doesn't test damage or sputtering. The periodic cells are small, which can change what leaves and the damage. Such cells were tested against much larger ones with Ar, on a learned potential. Where either cell lost an atom off its top, both lost as many in about 70%. The counts of broken bonds differed by 28% of their mean. Bonds are judged by distance."], "members": [{"member": "30°", "note": "In r²SCAN: The Xe is reflected, and keeps 3.23 eV (47.6% of its energy). Nothing else leaves within 395 fs. No bond is left broken or new.", "r²SCAN": 47.6}, {"member": "45°", "note": "In r²SCAN: The Xe is reflected, and keeps 4.43 eV (65.2% of its energy). Nothing else leaves within 410 fs. No bond is left broken or new.", "r²SCAN": 65.2}]}, {"quantity": "the projectile's greatest depth beneath the host's highest atom, in Å", "methods_and_checks": ["Each value is from one trajectory of a neutral atom into a slab at rest, by Born–Oppenheimer dynamics in VASP in the functional that is named. In r²SCAN this method passed our check against measured scattering and trapping of noble gases on Pt and W, which doesn't test damage or sputtering."], "members": [{"member": "30°", "r²SCAN": -1.8}, {"member": "45°", "r²SCAN": -1.91}]}, {"quantity": "the greatest kinetic energy of any of the slab's atoms, in eV", "methods_and_checks": ["Each value is from one trajectory of a neutral atom into a slab at rest, by Born–Oppenheimer dynamics in VASP in the functional that is named. In r²SCAN this method passed our check against measured scattering and trapping of noble gases on Pt and W, which doesn't test damage or sputtering."], "members": [{"member": "30°", "r²SCAN": 1.76}, {"member": "45°", "r²SCAN": 0.92}]}, {"quantity": "the potential energy at the step with the greatest force on the projectile, in eV", "methods_and_checks": ["Single points in VASP on structures from one r²SCAN trajectory for each member, counted from the slab at rest and the projectile far away. All the methods share those structures, and what an impact leaves is partly chance, so their agreement doesn't make a jump between members a trend. No such energy has been checked against a measurement."], "members": [{"member": "30°", "r²SCAN": 3.24, "r²SCAN+rVV10": 2.91, "PBEsol": 2.67, "RPBE": 4.05}, {"member": "45°", "r²SCAN": 2.17, "r²SCAN+rVV10": 1.85, "PBEsol": 1.68, "RPBE": 2.91}], "agreement": {"margin": 0.2, "all methods": {"on_each_member's_sign": {"agree": 2, "disagree": 0}, "on_each_pair's_order": {"agree": 1, "disagree": 0}}, "r²SCAN+rVV10 against r²SCAN": {"on_each_member's_sign": {"agree": 2, "disagree": 0}, "on_each_pair's_order": {"agree": 1, "disagree": 0}, "mean_difference": -0.325, "mean_absolute_difference_as_percent_of_the_mean_size": 12.0, "mean_absolute_difference_in_changes_between_members_as_percent_of_their_mean_size": 0.9}, "PBEsol against r²SCAN": {"on_each_member's_sign": {"agree": 2, "disagree": 0}, "on_each_pair's_order": {"agree": 1, "disagree": 0}, "mean_difference": -0.53, "mean_absolute_difference_as_percent_of_the_mean_size": 19.6, "mean_absolute_difference_in_changes_between_members_as_percent_of_their_mean_size": 7.5}, "RPBE against r²SCAN": {"on_each_member's_sign": {"agree": 2, "disagree": 0}, "on_each_pair's_order": {"agree": 1, "disagree": 0}, "mean_difference": 0.775, "mean_absolute_difference_as_percent_of_the_mean_size": 28.7, "mean_absolute_difference_in_changes_between_members_as_percent_of_their_mean_size": 6.5}}}]}